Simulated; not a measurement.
{"formula": "Fr2Zn2Se3", "space_group": "C2/m", "property": "Bader charges", "method": {"name": "r²SCAN+rVV10, with Bader's analysis of the density", "program": "our DFT code", "known_error": "In our tests on over 100 crystals, our DFT code's and VASP's mean charges of an element differed by 0.01 e in the median, and by about 0.3 e at most, in perchlorates, where our DFT code's match a calculation with all the electrons."}, "notes": ["Sites are numbered by element in the order of the structure's list, and are given only where an element's atoms differ by 0.05 e or more.", "A Bader charge is not an oxidation state: in a salt it's usually smaller, and in an alloy it also counts how the atoms share the space.", "Our own script averages the atoms' charges, and gives any maximum of the density on a bond between two like atoms of a non-metal or metalloid to those atoms.", "The values leave out spin–orbit coupling.", "The remaining notes are on the crystal's structure and ground state.", "Nearly all the compounds of Fr from which the hull is built are copies of like elements' compounds, so a missing competing phase is likelier than usual.", "The gap in r²SCAN+rVV10 is typically 20 to 30% too narrow, by our tests."], "structure": {"cell": {"a": 13.786, "b": 4.193, "c": 9.048, "beta": 123.82}, "sites": [["Fr", "4i", 0.4242, 0, 0.6435], ["Zn", "4i", 0.1929, 0, 0.0619], ["Se", "2a", 0, 0, 0], ["Se", "4i", 0.1936, 0, 0.7816]], "relaxed_in": "r²SCAN+rVV10", "starting_structure": "a guess, made by putting other elements into a known structure and scaling its cell"}, "values": {"mean_charges_e": {"Fr": 0.78, "Zn": 0.81, "Se": -1.06}, "charges_of_unlike_sites_e": {"Se1": -1.12, "Se2": -1.03}, "mean_basin_volumes_Å3": {"Fr": 41.3, "Zn": 14.7, "Se": 35.1}}, "ground_state": {"method": "r²SCAN+rVV10", "program": "our DFT code", "energy_above_hull_meV_per_atom": 64, "magnetic_order": "none"}, "run_times": {"this_property": ["Our DFT code, r²SCAN+rVV10 single point with Bader charges (7 atoms, 200 k-points): 70 s on 4 vCPUs (Intel Xeon)."]}}